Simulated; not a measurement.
{"material": "Pm-3m PdCu₃(111) on P-3m1 ZrSe₂(0001)", "family": "metals on semiconductors and insulators", "design": {"substrate": "ZrSe2", "film": "PdCu3", "fit": 1}, "method": "One abrupt interface between two stoichiometric slabs in vacuum, at 0 K, with the film strained to the substrate. Indices are on the axes of each space group's standard setting. Each crystal was relaxed beforehand in r²SCAN+rVV10 in VASP. The learned potential PET-MAD ranked its faces and endings, and with D3 chose the arrangement, and but for magnetic metals and some other magnets set the film's thinning and inner displacements and each slab's far face, which DFT holds as they are. r²SCAN+rVV10 in our DFT code (PAW, 480 eV, dipole correction) relaxed up to 6 Å on each side of the interface, and the same atoms of each slab alone, for up to three pairs of endings. The values are those of the pair with the highest work of separation less the cost of its two cuts, which is the potential's less what the bare slabs gain in DFT. Band edges are those of the unstrained bulk crystals in HSE06, plus any spin–orbit shift from r²SCAN in VASP, lined up by the atoms' potentials in each slab's middle, and followed to the interface along any field there.", "check_against_measurements": {"summary": "The barriers were compared with published measurements on 249 pairs, whatever face was measured and with a pair's two barriers related by its measured gap, and were 0.45 eV off for electrons and 0.53 for holes (root mean square), with the largest misses on wide gaps. Their differences between two substrates under one metal beat predicting none, though for electrons only narrowly without the gaps of over 5 eV, but those between two metals on one substrate didn't: they were 0.44 eV off against 0.38, though 70% of those measured at 0.2 eV or more had the right sign. The works were compared with those of 62 pairs, mostly from liquid drops on ceramics or glass and then raised by 28% (the median by which the solid metals' calculated surface energies exceed their liquids' measured surface tensions), and were 0.76 J/m² too high on average, most of all on nitrides, SiC and diamond, and their differences were worse than predicting none (1.04 against 0.54 J/m²). The dipole is unchecked. Where two metals' barriers were calculated to differ by 0.65 eV or more, the measured difference was typically a third of that, so a ranking of metals is the calculation's, and may not hold in real contacts. The 25 electron barriers that were calculated at 0.6 eV or less, with 1.5 eV or more for holes, were 0.5 eV too low on average. About a fifth of the library was added after this comparison: most of its magnets, ordered alloys and semimetals, every crystal of over 24 atoms, and those with Pr, Nd or a noble gas. Eleven electron barriers with those metals, seven of them Cr's, were then 0.77 eV off, or 0.43 without Cr on BN, which was 2.2 eV too low. Three more were stopped unfinished.", "properties": {"electron barrier": {"bar": "missed, with an error in a change of substrate of 0.63 eV, against a bar of 0.40 and 1.31 for predicting no change", "least_change_taken_as_resolved": "0.65 eV"}, "hole barrier": {"bar": "missed, with an error in a change of substrate of 0.80 eV, against a bar of 0.40 and 1.71 for predicting no change", "least_change_taken_as_resolved": "0.8 eV"}}, "failed": {"a barrier's change between two metals on one substrate": "an error of 0.44 eV, against a bar of 0.40 and 0.38 for predicting no change", "work of separation": "an error in a change of 1.04 J/m², against a bar of 0.45 and 0.54 for predicting no change"}}, "known_limit": "Against measurements of liquid metals on crystals with a gap, this method's works of separation did worse than predicting no change. They are those of ideal, clean faces, and can be many times the measured ones, above all on diamond, SiC and nitrides.", "warnings": ["Nothing tests how far the two crystals would react in time, or whether this interface could be grown. Other faces, endings or oxygen contents can give very different values."], "caution": "Some of these results are doubtful; see the notes after them.", "substrate": {"formula": "ZrSe2", "space_group": "P-3m1", "lattice_lengths_A": [3.796, 3.796, 6.192], "face": "(0001)", "cells_in_the_ending": 1, "outer_planes_before_relaxing": "Se, Zr at 1.6 Å", "on_the_relaxed_bare_face": "each element's outermost atom lies at a depth of 0.0 Å for Se and 1.6 Å for Zr", "hse06_gap_eV": 0.85, "r2scan_rvv10_gap_without_spin_orbit_coupling_eV": 0.6, "spin_orbit_coupling_included": true, "bare_ionisation_energy_eV": 5.94, "bare_electron_affinity_eV": 5.09}, "film": {"formula": "PdCu3", "space_group": "Pm-3m", "lattice_lengths_A": [3.665, 3.665, 3.665], "face": "(111)", "cells_in_the_ending": 1, "outer_planes_before_relaxing": "PdCu₃, PdCu₃ at 2.1 Å", "on_the_relaxed_bare_face": "each element's outermost atom lies at a depth of 0.0 Å for Pd and 0.1 Å for Cu", "note": "The lattice lengths are the unstrained crystal's, and the bare levels the strained film's.", "bare_work_function_eV": 4.98}, "fit": "4 cells of PdCu₃(111) on 7 of ZrSe₂(0001), with [01-1] along [5-4-10], in 87.3 Å² and 180 atoms; the film is strained by −3.1% and −3.1% in the plane and +2.1% along its normal", "values": {"electron_barrier_eV": 0.15, "hole_barrier_eV": 0.69, "work_of_separation_J_per_m2": 1.02, "shortest_distance_across_A": 2.44, "interface_dipole_eV": -0.27}, "standard_errors": {"electron_barrier_eV": 0.2, "hole_barrier_eV": 0.2, "interface_dipole_eV": 0.2}, "definitions": {"electron_barrier_eV": "The substrate's conduction edge less the Fermi level.", "hole_barrier_eV": "The Fermi level less the substrate's valence edge.", "work_of_separation_J_per_m2": "The energy to part the interface into two relaxed slabs, with the film still strained.", "shortest_distance_across_A": "The shortest distance between an atom of the substrate and one of the film.", "interface_dipole_eV": "How far joining raises the film's levels against the substrate's, from where a common vacuum level puts them.", "standard_errors": "Rough allowances for tied endings, a field in a slab, charge in r²SCAN's bands or a semimetal's gap on the k-mesh. They aren't statistical, and leave out the method's own error."}, "search": ["the learned potential PET-MAD, with D3's dispersion, relaxed 32 placings, and has a work of separation of 1.21 J/m² for this one", "ZrSe₂ ends, before relaxing and in one cell of its face, in Se, Zr at 1.6 Å", "PdCu₃ ends, before relaxing and in one cell of its face, in PdCu₃, PdCu₃ at 2.1 Å"], "other_endings": [], "bonding": "shortest distance across 2.44 Å (Pd–Se, the film's atom first); contacts within 1.17 times their covalent radii and 0.7 Å of both atoms' shortest: Pd–Se 8.0 per nm² at 2.44–3.02 Å, Cu–Se 11.4 per nm² at 2.50–2.93 Å", "structure": {"cell_A": [[-1.898, 9.862, 0.0], [-7.592, -6.575, 0.0], [0.0, 0.0, 48.0]], "symbols": "Se Zr Se Se Zr Se Se Zr Se Se Zr Se Se Zr Se Se Zr Se Se Zr Se Se Zr Se Se Zr Se Se Zr Se Se Zr Se Se Zr Se Se Zr Se Se Zr Se Se Zr Se Se Zr Se Se Zr Se Se Zr Se Se Zr Se Se Zr Se Se Zr Se Se Zr Se Se Zr Se Se Zr Se Se Zr Se Se Zr Se Se Zr Se Se Zr Se Pd Cu Cu Cu Pd Cu Cu Cu Pd Cu Cu Cu Pd Cu Cu Cu Pd Cu Cu Cu Pd Cu Cu Cu Pd Cu Cu Cu Pd Cu Cu Cu Pd Cu Cu Cu Pd Cu Cu Cu Pd Cu Cu Cu Pd Cu Cu Cu Pd Cu Cu Cu Pd Cu Cu Cu Pd Cu Cu Cu Pd Cu Cu Cu Pd Cu Cu Cu Pd Cu Cu Cu Pd Cu Cu Cu Pd Cu Cu Cu Pd Cu Cu Cu Pd Cu Cu Cu Pd Cu Cu Cu Pd Cu Cu Cu", "substrate_atoms": 84, "positions_from_the_learned_potential_A": [[-3.79, -2.19, 6.7], [-5.7, -3.3, 8.27], [-5.7, -1.09, 9.82], [-3.8, -2.19, 12.84], [-5.69, -3.29, 14.41], [-5.69, -1.1, 15.98], [-3.8, -2.19, 19.03], [-5.69, -3.29, 20.6], [-5.69, -1.1, 22.17], [-3.79, -2.18, 25.18], [-5.69, -3.28, 26.7], [-5.72, -1.08, 28.35], [-5.69, 1.1, 6.7], [-7.6, -0.01, 8.27], [-7.59, 2.19, 9.82], [-5.69, 1.1, 12.84], [-7.59, -0.0, 14.41], [-7.59, 2.19, 15.98], [-5.69, 1.1, 19.03], [-7.59, -0.0, 20.6], [-7.59, 2.19, 22.17], [-5.67, 1.08, 25.13], [-7.59, -0.0, 26.64], [-7.59, 2.21, 28.17], [-1.9, 1.1, 6.7], [-3.8, -0.01, 8.27], [-3.8, 2.19, 9.82], [-1.9, 1.1, 12.84], [-3.8, -0.0, 14.41], [-3.8, 2.19, 15.98], [-1.9, 1.1, 19.03], [-3.8, -0.0, 20.6], [-3.8, 2.19, 22.17], [-1.93, 1.09, 25.12], [-3.79, 0.01, 26.71], [-3.79, 2.22, 28.31], [-3.79, 4.38, 6.7], [-5.7, 3.28, 8.27], [-5.7, 5.48, 9.82], [-3.8, 4.38, 12.84], [-5.69, 3.29, 14.41], [-5.69, 5.48, 15.98], [-3.8, 4.38, 19.03], [-5.69, 3.29, 20.6], [-5.69, 5.48, 22.17], [-3.78, 4.42, 25.12], [-5.68, 3.29, 26.62], [-5.68, 5.44, 28.32], [-7.59, 4.38, 6.7], [-1.9, 9.85, 8.27], [-7.59, -4.38, 9.82], [-7.59, 4.38, 12.84], [0.0, 0.0, 14.41], [-7.59, -4.38, 15.98], [-7.59, 4.38, 19.03], [0.0, 0.0, 20.6], [-7.59, -4.38, 22.17], [-7.58, 4.42, 25.12], [-7.59, -6.56, 26.6], [-7.61, -4.4, 28.27], [-7.59, -2.19, 6.7], [-1.9, 3.28, 8.27], [-1.9, 5.48, 9.82], [-7.59, -2.19, 12.84], [-1.9, 3.29, 14.41], [-1.9, 5.48, 15.98], [-7.59, -2.19, 19.03], [-1.9, 3.29, 20.6], [-1.9, 5.48, 22.17], [-7.56, -2.21, 25.13], [-1.9, 3.29, 26.63], [-1.87, 5.46, 28.31], [-1.9, 7.67, 6.7], [-3.8, 6.57, 8.27], [-1.9, -1.09, 9.82], [-1.9, 7.67, 12.84], [-3.8, 6.57, 14.41], [-1.9, -1.1, 15.98], [-1.9, 7.67, 19.03], [-3.8, 6.57, 20.6], [-1.9, -1.1, 22.17], [-1.91, 7.65, 25.13], [-3.79, 6.58, 26.71], [-1.85, -1.05, 28.31], [-1.69, 3.34, 41.3], [-5.98, 2.51, 41.25], [-3.58, 1.68, 41.25], [-4.06, 4.17, 41.25], [-4.54, 2.79, 39.12], [-7.87, -2.96, 39.13], [-2.64, 4.43, 39.13], [-2.17, 1.97, 39.13], [-2.64, 0.6, 37.01], [-3.12, 3.06, 36.99], [-0.74, 2.24, 36.99], [-5.01, 1.42, 36.99], [-1.69, 3.34, 34.84], [-5.97, 2.52, 34.87], [-3.59, 1.69, 34.86], [-4.06, 4.16, 34.87], [-4.55, 2.8, 32.75], [-7.86, -2.97, 32.7], [-2.64, 4.44, 32.7], [-2.18, 1.96, 32.69], [-2.65, 0.58, 30.51], [-3.11, 3.05, 30.61], [-5.51, 3.9, 30.63], [-5.02, 1.43, 30.63], [-6.44, 4.98, 41.3], [-1.24, 0.87, 41.25], [-8.32, 3.32, 41.25], [-6.91, -4.04, 41.25], [-7.39, -5.43, 39.12], [-5.02, 5.25, 39.13], [-5.48, -3.79, 39.13], [-6.91, 3.62, 39.13], [-7.39, 2.24, 37.01], [-5.96, -5.15, 36.99], [-5.49, 3.88, 36.99], [-0.27, -0.22, 36.99], [-6.43, 4.99, 34.85], [-1.23, 0.87, 34.87], [-8.34, 3.34, 34.88], [-6.91, -4.05, 34.87], [-7.4, -5.44, 32.77], [-4.99, 5.26, 32.71], [-5.5, -3.78, 32.72], [-6.92, 3.6, 32.74], [-7.4, 2.24, 30.59], [-5.97, -5.17, 30.67], [-0.74, 2.23, 30.61], [-2.18, 9.6, 30.67], [-2.64, 8.27, 41.3], [-5.03, -2.42, 41.25], [-4.53, 6.61, 41.25], [-3.11, -0.76, 41.25], [-3.59, -2.14, 39.12], [-8.82, 1.97, 39.13], [-1.69, -0.5, 39.13], [-3.11, 6.91, 39.13], [-3.59, 5.53, 37.01], [-2.17, -1.87, 36.99], [-1.69, 7.17, 36.99], [-4.07, -3.51, 36.99], [-2.65, 8.27, 34.86], [-5.01, -2.41, 34.86], [-4.54, 6.63, 34.86], [-3.12, -0.77, 34.86], [-3.59, -2.15, 32.71], [-8.8, 1.96, 32.76], [-1.71, -0.49, 32.73], [-3.12, 6.89, 32.72], [-3.58, 5.53, 30.5], [-4.05, 7.98, 30.61], [-4.56, -1.03, 30.61], [-5.97, 6.33, 30.62], [-5.49, 0.05, 41.3], [-2.18, 5.8, 41.25], [-7.37, -1.61, 41.25], [-7.86, 0.89, 41.25], [-8.34, -0.5, 39.12], [-4.07, 0.32, 39.13], [-6.43, 1.14, 39.13], [-5.96, -1.31, 39.13], [-6.44, -2.69, 37.01], [-6.91, -0.22, 36.99], [-4.54, -1.05, 36.99], [-1.22, 4.71, 36.99], [-5.49, 0.05, 34.85], [-2.17, 5.8, 34.86], [-7.39, -1.6, 34.87], [-7.86, 0.87, 34.88], [-8.32, -0.51, 32.76], [-4.07, 0.32, 32.71], [-6.44, 1.15, 32.73], [-5.97, -1.35, 32.73], [-6.43, -2.69, 30.51], [-6.89, -0.22, 30.64], [-1.68, 7.17, 30.67], [-1.22, 4.69, 30.62]], "relaxed_positions_A": [[-3.79, -2.19, 6.7], [-5.7, -3.3, 8.27], [-5.7, -1.09, 9.82], [-3.8, -2.19, 12.84], [-5.69, -3.29, 14.41], [-5.69, -1.1, 15.98], [-3.8, -2.19, 19.03], [-5.69, -3.29, 20.6], [-5.69, -1.1, 22.17], [-3.77, -2.18, 25.18], [-5.67, -3.27, 26.72], [-5.72, -1.07, 28.34], [-5.69, 1.1, 6.7], [-7.6, -0.01, 8.27], [-7.59, 2.19, 9.82], [-5.69, 1.1, 12.84], [-7.59, 0.0, 14.41], [-7.59, 2.19, 15.98], [-5.69, 1.1, 19.03], [-7.59, 0.0, 20.6], [-7.59, 2.19, 22.17], [-5.65, 1.08, 25.13], [-7.57, 0.01, 26.63], [-7.57, 2.2, 28.2], [-1.9, 1.1, 6.7], [-3.8, -0.01, 8.27], [-3.8, 2.19, 9.82], [-1.9, 1.1, 12.84], [-3.8, 0.0, 14.41], [-3.8, 2.19, 15.98], [-1.9, 1.1, 19.03], [-3.8, 0.0, 20.6], [-3.8, 2.19, 22.17], [-1.91, 1.08, 25.11], [-3.77, -0.0, 26.73], [-3.76, 2.22, 28.28], [-3.79, 4.38, 6.7], [-5.7, 3.28, 8.27], [-5.7, 5.48, 9.82], [-3.8, 4.38, 12.84], [-5.69, 3.29, 14.41], [-5.69, 5.48, 15.98], [-3.8, 4.38, 19.03], [-5.69, 3.29, 20.6], [-5.69, 5.48, 22.17], [-3.78, 4.42, 25.11], [-5.67, 3.29, 26.62], [-5.67, 5.43, 28.32], [-7.59, 4.38, 6.7], [-1.9, 9.85, 8.27], [-7.59, -4.38, 9.82], [-7.59, 4.38, 12.84], [0.0, 0.0, 14.41], [-7.59, -4.38, 15.98], [-7.59, 4.38, 19.03], [0.0, 0.0, 20.6], [-7.59, -4.38, 22.17], [-7.57, 4.43, 25.12], [-7.56, -6.57, 26.6], [-7.61, -4.37, 28.26], [-7.59, -2.19, 6.7], [-1.9, 3.28, 8.27], [-1.9, 5.48, 9.82], [-7.59, -2.19, 12.84], [-1.9, 3.29, 14.41], [-1.9, 5.48, 15.98], [-7.59, -2.19, 19.03], [-1.9, 3.29, 20.6], [-1.9, 5.48, 22.17], [-7.55, -2.19, 25.12], [-1.88, 3.28, 26.59], [-1.86, 5.44, 28.28], [-1.9, 7.67, 6.7], [-3.8, 6.57, 8.27], [-1.9, -1.09, 9.82], [-1.9, 7.67, 12.84], [-3.8, 6.57, 14.41], [-1.9, -1.1, 15.98], [-1.9, 7.67, 19.03], [-3.8, 6.57, 20.6], [-1.9, -1.1, 22.17], [-1.91, 7.66, 25.12], [-3.78, 6.57, 26.73], [-1.81, -1.05, 28.32], [-1.69, 3.37, 41.38], [-5.98, 2.54, 41.33], [-3.58, 1.71, 41.34], [-4.06, 4.2, 41.34], [-4.54, 2.82, 39.21], [-7.86, -2.94, 39.22], [-2.63, 4.46, 39.22], [-2.16, 2.0, 39.22], [-2.64, 0.63, 37.09], [-3.11, 3.09, 37.08], [-0.74, 2.27, 37.08], [-5.01, 1.45, 37.08], [-1.69, 3.35, 34.89], [-5.96, 2.53, 34.94], [-3.59, 1.71, 34.93], [-4.06, 4.18, 34.93], [-4.55, 2.79, 32.8], [-7.86, -2.97, 32.72], [-2.66, 4.43, 32.73], [-2.18, 1.95, 32.73], [-2.67, 0.57, 30.52], [-3.13, 3.04, 30.65], [-5.52, 3.89, 30.68], [-5.03, 1.42, 30.68], [-6.43, 5.01, 41.38], [-1.23, 0.9, 41.33], [-8.32, 3.35, 41.34], [-6.9, -4.02, 41.34], [-7.38, -5.4, 39.21], [-5.02, 5.28, 39.22], [-5.48, -3.76, 39.22], [-6.91, 3.65, 39.22], [-7.38, 2.27, 37.09], [-5.96, -5.13, 37.08], [-5.48, 3.91, 37.08], [-0.27, -0.2, 37.08], [-6.43, 5.0, 34.92], [-1.23, 0.89, 34.94], [-8.33, 3.35, 34.95], [-6.91, -4.04, 34.93], [-7.41, -5.44, 32.82], [-5.0, 5.25, 32.75], [-5.51, -3.79, 32.76], [-6.92, 3.6, 32.81], [-7.41, 2.23, 30.63], [-5.97, -5.17, 30.73], [-0.75, 2.22, 30.65], [-2.19, 9.6, 30.7], [-2.64, 8.3, 41.38], [-5.03, -2.39, 41.33], [-4.52, 6.64, 41.34], [-3.11, -0.73, 41.34], [-3.59, -2.11, 39.21], [-8.81, 2.0, 39.22], [-1.69, -0.47, 39.22], [-3.11, 6.93, 39.22], [-3.59, 5.56, 37.09], [-2.17, -1.84, 37.08], [-1.69, 7.2, 37.08], [-4.06, -3.48, 37.08], [-2.65, 8.29, 34.92], [-5.01, -2.4, 34.92], [-4.54, 6.64, 34.92], [-3.12, -0.76, 34.92], [-3.6, -2.15, 32.76], [-8.81, 1.95, 32.81], [-1.72, -0.49, 32.76], [-3.13, 6.88, 32.76], [-3.6, 5.52, 30.5], [-4.06, 7.98, 30.65], [-4.58, -1.05, 30.65], [-5.98, 6.31, 30.65], [-5.48, 0.08, 41.38], [-2.18, 5.83, 41.33], [-7.37, -1.58, 41.34], [-7.85, 0.92, 41.34], [-8.33, -0.47, 39.21], [-4.07, 0.35, 39.22], [-6.43, 1.17, 39.22], [-5.96, -1.28, 39.22], [-6.43, -2.66, 37.09], [-6.91, -0.2, 37.08], [-4.54, -1.02, 37.08], [-1.22, 4.73, 37.08], [-5.49, 0.06, 34.92], [-2.17, 5.82, 34.93], [-7.38, -1.59, 34.93], [-7.86, 0.89, 34.94], [-8.34, -0.51, 32.81], [-4.07, 0.32, 32.76], [-6.45, 1.14, 32.78], [-5.98, -1.35, 32.77], [-6.44, -2.71, 30.49], [-6.91, -0.23, 30.68], [-1.7, 7.16, 30.72], [-1.24, 4.69, 30.65]], "largest_force_eV_per_A": 0.012}, "notes_on_the_results": {"warnings": ["The Fermi level has reached r²SCAN's own conduction band, whose carriers hold it back, so the barriers are less sure. The edges are read just behind the relaxed atoms."]}, "run_times": ["structure search with the learned potential PET-MAD and D3 (180 atoms): 173 s on 16 vCPUs (AMD EPYC).", "r²SCAN+rVV10 potentials and edges of a bulk crystal in our DFT code (3 atoms): 6 s on 16 vCPUs (AMD EPYC).", "HSE06 band edges of a bulk crystal in our DFT code (3 atoms): 7 s on 16 vCPUs (AMD EPYC).", "r²SCAN+rVV10 relaxation of a slab in our DFT code, 3 runs (84 to 180 atoms): 79 to 890 s each on 16 vCPUs (Intel Xeon).", "r²SCAN+rVV10 single point of a slab in our DFT code (180 atoms): 935 s on 60 vCPUs (Intel Xeon).", "r²SCAN+rVV10 single point of a slab in our DFT code, 2 runs (84 to 96 atoms): 214 to 236 s each on 16 vCPUs (Intel Xeon)."]}